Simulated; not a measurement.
{"reaction": "Mo(CO)5 + Si(OH)(NH2)3 → MoH(OSi(NH2)3)(CO)5", "site": "Si(OH)(NH2)3 stands for a silanol on nitride. The surface is silicon nitride.", "fragment": "Mo(CO)5 is a fragment of the precursor Mo(CO)6, and the cost of making it is left out.", "what": "Oxidative addition. It breaks H–O, and makes Mo–H and Mo–O.", "about": "In area-selective deposition, unwanted growth often starts at a few sites or flaws of the surface that should stay bare. This is one first reaction at such a site, of a precursor, a fragment of one, an inhibitor, a co-reactant or a by-product. The second reactant is a small molecule that stands for one site of a surface, and its other groups only cap the bonds that would go on into the solid. It's free in the gas, so it lacks the solid's stiffness, crowding and neighbouring sites, and a cap that bends round and binds can set a value or a trend. Each molecule is taken as a monomer, though some dimerise, as many of Al's do. The entropies and rates are those of two free molecules, so they don't give a chance of sticking to a surface. The reaction was listed by rule, so the same pair may react faster in another way, and its molecules may never have been made. A complex may be held by a cap, and needn't be the lowest. Formulas show which atoms were joined at the start, and no multiple bonds.", "method": {"program": "PySCF 2.15.1, in Gaussian basis sets with density fitting. Elements beyond Kr have scalar-relativistic core potentials, and lighter ones no relativity.", "search": "The learned potential OrbMol-v2 searched each molecule's shapes, conformers and spins. It sought the path from random guesses with the bonds half made, and by drawing the free molecules together, and followed each saddle down on both sides. Isomers of one complex are taken to interconvert freely.", "structures": "The lowest few forms of each molecule and the lowest path's saddles were relaxed in ωB97X-D3(BJ), in def2-TZVP with def2-SVP on C and H. So were that path's intermediates, and the reactants' complex and the deepest one where the potential binds them by over 34 kJ/mol, in one whole spin. That functional also gave the harmonic vibrations (by finite differences), the dipoles, the Mayer bond orders and the Hirshfeld charges, whose free atoms are spherical, spin-restricted Hartree–Fock ones.", "energies": "Single points on those structures in def2-TZVPD, with no counterpoise correction. ωB97M-V is the main method, and each molecule has the spin that is lowest in it. Open shells are unrestricted, and so is a singlet saddle, pair's complex or molecule with a partly filled d shell, where ωB97X-D3(BJ) finds that lower. Those states were tested for stability only in that functional, from which the others start. The d⁰ molecules of Cr, Ru and Os were tested too, unless a doubt says otherwise, but are taken as open shells only where all four functionals prefer that by 8 kJ/mol or more, since exact exchange favours it. Other singlet molecules are restricted and untested. r²SCAN has no exact exchange, and usually puts barriers too low. Spin–orbit coupling is left out, but for the levels of free O, OH and halogen atoms, which are from separate first-order PBE0 runs in our DFT code.", "thermal_terms": "Ideal gases at 1 bar, of rigid rotors with unscaled harmonic vibrations, each in one conformer. The entropy of modes under about 100 cm⁻¹ is damped by Grimme's formula. All the methods share these terms.", "rates": "Transition-state theory from the free reactants over each saddle, with Eckart's tunnelling. That is in series with their meeting, as hard spheres 5 Å across, and with the products' parting, by detailed balance with such a meeting (or for a single product, with its falling apart at kT/h). They're forward rates, in the limit of high pressure, with any complex in a steady state. An error of 10 kJ/mol changes one eightfold at 300 °C. The shared entropies' error can be tenfold too, and isn't in the spread."}, "known_errors": ["Against measurements on small molecules, ωB97M-V missed three of our five marks. Its reaction enthalpies are off by 7 kJ/mol on average (8%) in 27 cases with no transition metal, which passed, and by 20 (24%) in 14 with one, which missed. Its 16 rates of abstraction are off threefold on average, which passed. Its 12 other rates are off twentyfold, and their changes between like cases by 106%, which missed. The worst are its only two of transition metals: Ti(NMe2)4 with NH3 is ten million times too slow, for no known reason, and Fe(CO)4 with H2, which changes spin, 20,000 times too fast. Its 20 activation energies are off by 7 kJ/mol (42%), which missed. In that order CCSD(T), which lacks that Ti case, is off by 6%, 16%, elevenfold, eightfold and 21%. Four more cases have no calculated rate. Nearly all the rates are of silanes and germanes, and none is of Mo, W, Ru, Rh or Ir, nor of an exchange between centres, a silylation, an addition to an oxo or a transfer of O.", "In 47 random cases with a rate, most of them small, a separate search from other random starts gave one over ten times higher in 1 (2%), by 300,000 times, and over ten times lower in 2.", "DFT refines only the potential's lowest saddle for a stage, unless that fails. ", "No site's model was checked against a measurement on a surface. So a small difference between two sites may be chance."], "molecules": {"Mo(CO)5": {"spin": "singlet", "charges_e": ["Mo +0.27"], "dipole_D": 2.78, "symmetry_number": 4}, "Si(OH)(NH2)3": {"spin": "singlet", "reacting_bonds": ["H–O 0.96 Å, order 0.94"], "dipole_D": 1.44, "symmetry_number": 1}, "MoH(OSi(NH2)3)(CO)5": {"search": "This form is from a further search, which made its ligands change places. It's 33 kJ/mol under the first search's in ωB97M-V, from which the path was sought.", "spin": "singlet", "reacting_bonds": ["Mo–H 1.71 Å, order 0.69", "Mo–O 2.07 Å, order 0.68"], "charges_e": ["Mo +0.33"], "dipole_D": 1.58, "symmetry_number": 1}}, "the_parted_bond_in_the_product": "H–O 3.65 Å, order 0.00", "reaction_enthalpy_at_298_K_kJ_mol": {"ωB97M-V": -15.3, "PW6B95-D3(BJ)": 7.1, "PBE0-D3(BJ)": 11.1, "r²SCAN-D4": 3.0, "range": "26.4 kJ/mol, 289% of their mean size", "signs": "differ"}, "of_which_zero_point_kJ_mol": -6.7, "reaction_entropy_at_298_K_J_mol_K": -174.2, "ωB97M-V_reaction_free_energy_at_1_bar_kJ_mol": {"100 °C": 50.7, "200 °C": 69.4, "300 °C": 88.0, "400 °C": 106.5}, "paths": [{"whole_spin": "singlet", "tries": 360, "path": "The lowest found. A lower one may exist.", "stages": [{"saddle_between": "the reactants' complex and the product, by descents on the potential, whose saddle is like this one", "imaginary_mode_cm-1": "1152i", "enthalpy_over_the_free_reactants_at_298_K_kJ_mol": {"ωB97M-V": 76.6, "PW6B95-D3(BJ)": 85.1, "PBE0-D3(BJ)": 83.4, "r²SCAN-D4": 70.0, "range": "15.1 kJ/mol, 19% of their mean size", "signs": "agree"}, "of_which_zero_point_kJ_mol": -10.6, "entropy_at_298_K_J_mol_K": -176.2, "parting": ["H–O 1.55 Å, order 0.18"], "forming": ["Mo–H 1.71 Å, order 0.49", "Mo–O 2.18 Å, order 0.46"], "other_bonds_between_the_two": ["C–H 1.62 Å, order 0.24"], "charge_on_the_first_reactants_atoms_e": 0.21, "structure_Å": "Mo 0.00 0.00 0.00; C -1.76 -0.77 -0.64; O -2.74 -1.24 -0.99; C 0.52 -1.89 0.18; O 0.79 -3.00 0.27; C -0.88 1.97 -0.32; O -1.39 2.96 -0.52; C 0.81 0.00 -1.91; O 1.25 -0.03 -2.96; C -0.74 -0.01 1.93; O -1.23 -0.06 2.95; N 2.03 0.80 3.26; H 1.99 1.22 4.18; H 2.61 -0.03 3.28; Si 2.07 1.80 1.86; N 3.45 2.78 1.53; H 3.87 3.35 2.24; H 4.13 2.43 0.88; N 0.76 2.90 2.11; H 0.06 2.75 2.82; H 0.85 3.87 1.85; O 1.93 0.84 0.57; H 1.46 -0.64 0.61"}], "lowest_complexes_found": [{"what": "the reactants' complex", "enthalpy_over_the_free_reactants_at_298_K_kJ_mol": {"ωB97M-V": -120.1, "PW6B95-D3(BJ)": -123.4, "PBE0-D3(BJ)": -127.6, "r²SCAN-D4": -127.6, "range": "7.5 kJ/mol, 6% of their mean size", "signs": "agree"}, "entropy_at_298_K_J_mol_K": -179.8, "parting": ["H–O 0.96 Å, order 0.92"], "forming": ["Mo–H 3.24 Å, order 0.00", "Mo–O 3.74 Å, order 0.00"], "other_bonds_between_the_two": ["Mo–N 2.35 Å, order 0.37"], "charge_on_the_first_reactants_atoms_e": -0.17}]}], "rates": {"°C": [100, 200, 300, 400], "log10_rate_constant_cm3_per_molecule_and_s": {"ωB97M-V": [-26.1, -23.9, -22.4, -21.4], "PW6B95-D3(BJ)": [-27.2, -24.8, -23.2, -22.0], "PBE0-D3(BJ)": [-27.0, -24.6, -23.0, -21.9], "r²SCAN-D4": [-25.1, -23.2, -21.8, -20.8], "range": [2.1, 1.6, 1.4, 1.2]}, "ωB97M-V_log10_chance_per_collision": [-16.5, -14.4, -12.9, -11.9], "ωB97M-V_limited_at_300_°C_by": "a saddle", "ωB97M-V_tunnelling_factor_at_the_highest_saddle": [2.6, 1.8, 1.5, 1.3]}, "doubts": ["Some of these results are doubtful; see the notes after them."], "notes_on_the_results": {"doubts": ["The product's values are for its lowest isomer, whose new ligands are 149° apart. The path may end in a higher isomer that has them side by side, and no way between the two was sought."]}, "run_times": ["search over shapes, conformers and spins, with the learned potential OrbMol-v2, 3 runs (11 to 23 atoms): 25 to 198 s each on 4 vCPUs (AMD EPYC, Intel Xeon).", "ωB97X-D3(BJ) relaxations and vibrations, and single points in four functionals, in PySCF, 2 runs (11 to 12 atoms): 212 to 1,636 s each on 8 vCPUs (AMD EPYC).", "ωB97X-D3(BJ) relaxations and vibrations, and single points in four functionals, in PySCF, 2 runs (23 atoms): 3,742 to 4,900 s each on 32 vCPUs (AMD EPYC).", "search for a reaction's path, with the learned potential OrbMol-v2, 3 runs (23 atoms): 688 to 1,191 s each on 16 vCPUs (AMD EPYC, Intel Xeon).", "ωB97X-D3(BJ) saddle search and vibrations, and single points in four functionals, in PySCF (23 atoms): 3,278 s on 32 vCPUs (AMD EPYC).", "ωB97X-D3(BJ) relaxation of a complex, its vibrations, and single points in four functionals, in PySCF (23 atoms): 4,113 s on 32 vCPUs (AMD EPYC).", "search for forms with the ligands in other places, with the learned potential OrbMol-v2 (23 atoms): 108 s on 4 vCPUs (AMD EPYC)."]}